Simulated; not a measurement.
{"property": "ideal tensile strength", "host": "Ta", "host_structure": "bcc", "load": "tension along [2 1 1]", "series": ["Ideal strengths of bcc Ta", "The ideal strength of bcc crystals in tension along [2 1 1]"], "definition": "The crystal is stretched along [2 1 1], which is z, with its atoms and the other five stresses relaxed. The x axis is along [0 1 -1]. The ideal strength is the first peak of the true stress against the engineering strain, along a path that keeps the cell's periodicity and the symmetry that the load leaves. It is an upper bound for a crystal with no defects, and real ones usually fail far below it.", "method": "r²SCAN, PBEsol and RPBE each relaxed the crystal and followed its own path, in VASP 6.6.1 (a patched build), in a cell of 1 atom with 16,384 k-points and Methfessel–Paxton smearing of 0.16 eV. All values are from plane waves to 600 eV and the PAW dataset Ta_sv_GW. Stresses were corrected for the basis's Pulay stress. An optimiser of ours relaxed whatever the load's symmetry leaves free, until what was left should change the stress by about 1% or 0.02 GPa, though a point, even the peak, can be some 6% high where the crystal is about to give way. The highest point was then nudged, within that symmetry, and relaxed again more tightly. A fall of under 2% or 0.12 GPa isn't counted as a peak. The peak is the highest calculated point, so its strain can be off by half a step, and its stress can be about 2% low. The runs had no spin, and at the highest stress a start from parallel moments found no lower state. r²SCAN's path was tested near its highest stress, and further back if it was unstable there. The test took the phonons by finite displacements (Phonopy), at the 32 wavevectors of a supercell of 32 atoms with 162 k-points, and long waves in every direction from the elastic constants under that stress. It misses instabilities at other wavevectors, and any that has healed by that strain. Wavevectors are in the conventional cell's reciprocal vectors. There is no spin–orbit coupling, zero-point motion or temperature.", "known_errors": "On the cases calculated so far, the main method missed its check against published measurements, most of them taken from abstracts or at second hand: the limit in tension should be at least the strength of the best whiskers, nanowires and sheets, and was 2.4 times that at the median of 31 axes. But it was over 10% below in 5, mostly fcc metals along [1 1 0], whose measurements are themselves doubtful. Over all, the order was right in 84% of the pairs whose measurements differ by over 30%. In a sample of cases, a finer k-mesh with less smearing moved most peaks by under 1%, but several metals' by up to 7%. Where a curve pauses, the mesh can also decide whether that pause counts as the first peak, and so change the value severalfold. Single points in a second code, our DFT code, on the same structures gave most peak stresses within 2%, and all over 1 GPa within 6%. A metal's first slope is less certain than its peak. ", "peak_stress_GPa": {"r2SCAN": 15.1, "PBEsol": 16.3, "RPBE": 13.9}, "agreement": "The methods span 2.4 GPa, or 16% of their mean size.", "strain_at_the_peak_percent": {"r2SCAN": 16.2, "PBEsol": 17.5, "RPBE": 16.2}, "how_the_path_ends": {"r2SCAN": "The stress falls steeply or the crystal gives way between the peak and a strain of 16.6%.", "PBEsol and RPBE": "The stress passes through a smooth peak."}, "earlier_instability": "In r²SCAN no tested phonon or long wave is clearly unstable at a strain of 15.0%, where the stress is 100% of its highest.", "peak_stress_over_modulus_under_this_load_r2SCAN": 0.084, "unstrained_crystal": {"space_group": "Im-3m (229)", "conventional_cell_to_which_the_indices_refer": {"r2SCAN": {"a_ang": 3.303}, "PBEsol": {"a_ang": 3.28}, "RPBE": {"a_ang": 3.337}}, "modulus_under_this_load_from_the_elastic_constants_r2SCAN_GPa": 179, "the_same_from_a_parabola_through_the_path's_first_three_points_r2SCAN_GPa": 174, "structure_r2SCAN": {"cell_ang": [[0.0, 2.86, 0.0], [-2.336, -0.953, 1.348], [2.336, -0.953, 1.348]], "atoms_ang": ["Ta 0.000 0.000 0.000"]}}, "path_r2SCAN": {"columns": ["strain_percent", "stress_GPa", "energy_meV_per_atom", "volume_change_percent", "strain_along_x_percent", "strain_along_y_percent", "the_Ta–Ta_bond_that_stretches_most_ang"], "rows": ["0.0 | 0.0 | 0.0 | 0.0 | 0.0 | 0.0 | 2.86", "1.0 | 1.77 | 1.0 | 0.3 | -0.4 | -0.3 | 2.882", "2.5 | 4.52 | 6.2 | 0.8 | -1.0 | -0.7 | 2.915", "5.0 | 8.67 | 24.5 | 1.6 | -1.9 | -1.4 | 2.972", "7.5 | 11.7 | 52.3 | 2.4 | -2.7 | -2.0 | 3.029", "8.8 | 12.6 | 68.6 | 2.7 | -3.5 | -2.2 | 3.06", "10.0 | 12.9 | 85.6 | 2.9 | -4.3 | -2.3 | 3.094", "12.5 | 13.9 | 120.3 | 3.4 | -5.8 | -2.4 | 3.159", "15.0 | 15.0 | 157.4 | 4.1 | -7.0 | -2.7 | 3.22", "16.2 | 15.1 | 176.5 | 4.3 | -8.6 | -1.8 | 3.24"]}, "tests_of_stability_r2SCAN": {"columns": ["strain_percent", "lowest_phonon", "stiffness_of_the_softest_long_wave_GPa"], "rows": ["15.0 | 0.20i THz at q = (0.25, -0.25, -0.25) | 9.6"]}, "path_PBEsol_strain_percent_and_stress_GPa": "0.0 0.0; 1.0 1.91; 2.5 4.57; 5.0 8.63; 7.5 11.6; 10.0 12.7; 12.5 14.1; 15.0 15.6; 17.5 16.3; 18.8 16.3", "path_RPBE_strain_percent_and_stress_GPa": "0.0 0.01; 1.0 1.67; 2.5 4.18; 5.0 8.03; 7.5 10.8; 10.0 12.0; 12.5 13.0; 15.0 13.9; 16.2 13.9; 16.6 13.9", "at_the_highest_stress_r2SCAN": {"space_group": "C2/m (12)", "stresses_xx_yy_zz_yz_xz_xy_GPa_tension_positive": [0.0, 0.0, 15.1, 0.0, 0.0, 0.0], "bonds_in_the_cell_with_their_lengths_unstrained_and_here_ang": ["1 Ta–Ta: 2.86 to 3.24", "1 Ta–Ta: 3.30 to 3.71", "2 Ta–Ta: 2.86 to 2.83", "1 Ta–Ta: 2.86 to 2.81", "2 Ta–Ta: 3.30 to 3.21"], "structure": {"cell_ang": [[0.0, 2.808, -0.099], [-2.135, -0.936, 1.601], [2.135, -0.936, 1.601]], "atoms_ang": ["Ta 0.000 0.000 0.000"]}}, "run_times": ["r²SCAN relaxation of the crystal, in VASP (1 atoms): 188 s on 16 vCPUs (AMD EPYC).", "r²SCAN relaxations along the path, in VASP, 5 runs (1 atoms): 158 to 2,029 s each on 16 vCPUs (AMD EPYC, Intel Xeon).", "r²SCAN single point at the peak, and a trial of moments, in VASP (1 atoms): 620 s on 16 vCPUs (AMD EPYC).", "r²SCAN phonons and stiffness of the unstrained crystal, in VASP (32 atoms): 1,752 s on 32 vCPUs (AMD EPYC).", "r²SCAN phonons and stiffness of the strained crystal, in VASP (32 atoms): 6,266 s on 32 vCPUs (Intel Xeon).", "PBEsol relaxation of the crystal, in VASP (1 atoms): 48 s on 16 vCPUs (AMD EPYC).", "PBEsol relaxations along the path, in VASP, 2 runs (1 atoms): 259 to 1,538 s each on 16 vCPUs (AMD EPYC, Intel Xeon).", "RPBE relaxation of the crystal, in VASP (1 atoms): 32 s on 16 vCPUs (AMD EPYC).", "RPBE relaxations along the path, in VASP, 2 runs (1 atoms): 241 to 1,339 s each on 16 vCPUs (AMD EPYC, Intel Xeon)."]}